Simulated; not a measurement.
{"formula": "ScMg2Rh4In", "space_group": "P4/mmm", "property": "Bader charges", "method": {"name": "r²SCAN, with Bader's analysis of the density", "program": "our DFT code", "known_error": "In our tests on over 100 crystals, our DFT code's and VASP's mean charges of an element differed by 0.01 e in the median, and by about 0.3 e at most, in perchlorates, where our DFT code's match a calculation with all the electrons."}, "notes": ["A Bader charge is not an oxidation state: in a salt it's usually smaller, and in an alloy it also counts how the atoms share the space.", "Our own script averages the atoms' charges, and gives any maximum of the density on a bond between two like atoms of a non-metal or metalloid to those atoms.", "Electrons between the atoms, as in an electride, count as an atom's unless the density has a maximum there."], "structure": {"cell": {"a": 4.439, "c": 6.32}, "sites": [["Sc", "1a", 0, 0, 0], ["Mg", "1b", 0, 0, 0.5], ["Mg", "1c", 0.5, 0.5, 0], ["Rh", "4i", 0, 0.5, 0.2488], ["In", "1d", 0.5, 0.5, 0.5]], "relaxed_in": "r²SCAN", "starting_structure": "a guess, made by putting other elements into another crystal's structure, and relaxing or resizing it with learned potentials"}, "values": {"mean_charges_e": {"Sc": 1.58, "Mg": 1.59, "Rh": -1.31, "In": 0.48}, "mean_basin_volumes_Å3": {"Sc": 9.8, "Mg": 5.2, "Rh": 22.1, "In": 15.8}}, "ground_state": {"method": "r²SCAN", "program": "our DFT code", "energy_above_hull_meV_per_atom": 0, "magnetic_order": "none"}, "run_times": {"this_property": ["Our DFT code, r²SCAN single point with Bader charges (8 atoms, 720 k-points): 15 s on 4 vCPUs (AMD EPYC)."]}}